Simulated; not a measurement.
{"material": "P4/nmm LaSF(001) on P4mm BaTiO₃(100)", "family": "junctions of semiconductors and insulators", "design": {"substrate": "BaTiO3", "film": "LaSF", "fit": 1}, "method": "One abrupt interface between two stoichiometric slabs in vacuum, at 0 K, with the film strained to the substrate. Indices are on the axes of each space group's standard setting. Each crystal was relaxed beforehand in r²SCAN+rVV10 in VASP. The learned potential PET-MAD ranked its faces and endings, and with D3 chose the arrangement, and but for magnetic metals and some other magnets set the film's thinning and inner displacements and each slab's far face, which DFT holds as they are. r²SCAN+rVV10 in our DFT code (PAW, 480 eV, dipole correction) relaxed up to 6 Å on each side of the interface, and the same atoms of each slab alone, for up to three pairs of endings. The values are those of the pair with the highest work of separation less the cost of its two cuts, which is the potential's less what the bare slabs gain in DFT. Band edges are those of the unstrained bulk crystals in HSE06, plus any spin–orbit shift from r²SCAN in VASP, lined up by the atoms' potentials in each slab's middle, and followed to the interface along any field there.", "check_against_measurements": {"summary": "The valence offsets were compared with published measurements on 103 pairs, whatever face was measured, and the conduction offsets on 40, many of them derived from measured gaps. They were 0.91 and 0.93 eV off (root mean square). Half of the valence offsets were within 0.38 eV, but 19 missed by over 1 eV, and the worst by 3.9 eV. Sorted afterwards, those with a face that is said to be made neutral by a partly filled plane, or with a warning of a field, did no better than predicting no change, and those with a gap of over 6 eV were about 1.2 eV off. The work and the dipole are unchecked. About a fifth of the library was added after this comparison: most of its magnets, ordered alloys and semimetals, every crystal of over 24 atoms, and those with Pr, Nd or a noble gas.", "properties": {"valence offset": {"bar": "missed, with a mean error in a change of 0.92 eV, against a bar of 0.35 and 1.76 for predicting no change", "least_change_taken_as_resolved": "0.95 eV"}, "conduction offset": {"bar": "missed, with a mean error in a change of 0.70 eV, against a bar of 0.35 and 1.42 for predicting no change", "least_change_taken_as_resolved": "0.95 eV"}}}, "warnings": ["Nothing tests how far the two crystals would react in time, or whether this interface could be grown. Other faces, endings or oxygen contents can give very different values."], "substrate": {"formula": "BaTiO3", "space_group": "P4mm", "lattice_lengths_A": [3.976, 3.976, 4.038], "face": "(100)", "cells_in_the_ending": 1, "outer_planes_before_relaxing": "TiO₂, BaO at 2.0 Å", "on_the_relaxed_bare_face": "each element's outermost atom lies at a depth of 0.0 Å for O, 0.1 Å for Ti and 1.9 Å for Ba", "hse06_gap_eV": 3.28, "r2scan_rvv10_gap_without_spin_orbit_coupling_eV": 2.21, "spin_orbit_coupling_included": true, "bare_ionisation_energy_eV": 7.44, "bare_electron_affinity_eV": 4.16}, "film": {"formula": "LaSF", "space_group": "P4/nmm", "lattice_lengths_A": [4.039, 4.039, 6.932], "face": "(001)", "cells_in_the_ending": 1, "outer_planes_before_relaxing": "S, La at 0.8 Å, F₂ at 2.4 Å", "on_the_relaxed_bare_face": "each element's outermost atom lies at a depth of 0.0 Å for S, 0.9 Å for La and 2.5 Å for F", "note": "The lattice lengths are the unstrained crystal's, and the bare levels the strained film's.", "hse06_gap_eV": 2.35, "r2scan_rvv10_gap_without_spin_orbit_coupling_eV": 1.82, "spin_orbit_coupling_included": true, "bare_ionisation_energy_eV": 7.03, "bare_electron_affinity_eV": 4.68}, "fit": "1 cell of LaSF(001) on 1 of BaTiO₃(100), with [010] along [010], in 16.1 Å² and 43 atoms; the film is strained by +0.0% and −1.6% in the plane and +0.9% along its normal", "values": {"valence_offset_eV": 0.25, "conduction_offset_eV": -0.68, "work_of_separation_J_per_m2": 1.05, "shortest_distance_across_A": 2.53, "interface_dipole_eV": -0.16, "alignment": "straddling (type I), with the lower conduction edge in LaSF and the higher valence edge in LaSF"}, "standard_errors": {}, "definitions": {"valence_offset_eV": "The film's valence edge less the substrate's.", "conduction_offset_eV": "The film's conduction edge less the substrate's.", "work_of_separation_J_per_m2": "The energy to part the interface into two relaxed slabs, with the film still strained.", "shortest_distance_across_A": "The shortest distance between an atom of the substrate and one of the film.", "interface_dipole_eV": "How far joining raises the film's levels against the substrate's, from where a common vacuum level puts them."}, "search": ["the learned potential PET-MAD, with D3's dispersion, relaxed 32 placings of 2 pairs of endings, and has a work of separation of 1.16 J/m² for this one", "BaTiO₃ ends, before relaxing and in one cell of its face, in TiO₂, BaO at 2.0 Å", "LaSF ends, before relaxing and in one cell of its face, in S, La at 0.8 Å, F₂ at 2.4 Å"], "other_endings": ["in the same DFT with BaTiO₃ ending in BaO, TiO₂ at 2.0 Å, which ranks 0.46 J/m² behind: valence offset −1.91 eV, conduction offset −2.85 eV, dipole +1.29 eV and work of separation 0.57 J/m², with a bare ionisation energy of 3.83 eV for BaTiO₃ and S–Ba nearest across (its joined cell's furthest atom, of Ba, moved 0.10 Å; less sure, for a field in a slab and charge in r²SCAN's own bands)"], "bonding": "shortest distance across 2.53 Å (S–Ti, the film's atom first); contacts within 1.17 times their covalent radii and 0.7 Å of both atoms' shortest: S–Ti 6.2 per nm² at 2.53 Å", "structure": {"cell_A": [[3.976, 0.0, 0.0], [0.0, 4.038, 0.0], [0.0, 0.0, 53.76]], "symbols": "Ba O Ti O O Ba O Ti O O Ba O Ti O O Ba O Ti O O Ba O Ti O O S La F F La S S La F F La S S La F F La S", "substrate_atoms": 25, "positions_from_the_learned_potential_A": [[0.01, 0.02, 7.38], [1.98, 1.97, 7.33], [2.0, 2.07, 9.22], [1.99, 3.97, 9.23], [3.97, 1.98, 9.24], [0.0, 0.01, 11.28], [1.99, 1.97, 11.27], [1.99, 2.09, 13.24], [1.99, 3.95, 13.24], [0.0, 1.97, 13.24], [0.0, 0.01, 15.23], [1.99, 1.97, 15.23], [1.99, 2.09, 17.22], [1.99, 3.95, 17.22], [0.0, 1.97, 17.22], [0.0, 0.01, 19.2], [1.99, 1.97, 19.2], [1.95, 2.1, 21.19], [2.0, 3.94, 21.19], [0.03, 1.97, 21.19], [3.95, 0.02, 23.23], [2.01, 1.96, 23.17], [1.89, 2.11, 25.1], [2.01, 3.91, 25.17], [0.08, 1.96, 25.17], [0.14, 3.86, 46.43], [2.12, 1.83, 45.52], [0.14, 1.83, 43.9], [2.13, 3.85, 43.88], [0.14, 3.85, 42.27], [2.13, 1.84, 41.44], [0.14, 3.85, 39.33], [2.13, 1.84, 38.49], [0.14, 1.84, 36.89], [2.13, 3.85, 36.88], [0.14, 3.85, 35.28], [2.13, 1.84, 34.44], [0.14, 3.85, 32.33], [2.13, 1.84, 31.5], [0.14, 1.83, 29.9], [2.13, 3.86, 29.88], [0.15, 3.85, 28.24], [2.13, 1.84, 27.6]], "relaxed_positions_A": [[0.01, 0.02, 7.38], [1.98, 1.97, 7.33], [2.0, 2.07, 9.22], [1.99, 3.97, 9.23], [3.97, 1.98, 9.24], [0.0, 0.01, 11.28], [1.99, 1.97, 11.27], [1.99, 2.09, 13.24], [1.99, 3.95, 13.24], [0.0, 1.97, 13.24], [0.0, 0.01, 15.23], [1.99, 1.97, 15.23], [1.99, 2.09, 17.22], [1.99, 3.95, 17.22], [0.0, 1.97, 17.22], [0.0, 0.01, 19.2], [1.99, 1.97, 19.2], [1.94, 2.1, 21.18], [2.0, 3.94, 21.19], [0.03, 1.97, 21.19], [3.95, 0.02, 23.23], [2.02, 1.96, 23.17], [1.89, 2.11, 25.1], [2.01, 3.91, 25.18], [0.08, 1.96, 25.18], [0.13, 3.87, 46.43], [2.12, 1.84, 45.52], [0.13, 1.84, 43.9], [2.12, 3.86, 43.88], [0.13, 3.86, 42.27], [2.12, 1.84, 41.44], [0.13, 3.86, 39.33], [2.12, 1.84, 38.49], [0.13, 1.84, 36.89], [2.12, 3.86, 36.88], [0.13, 3.86, 35.28], [2.12, 1.84, 34.44], [0.13, 3.86, 32.33], [2.12, 1.84, 31.49], [0.13, 1.84, 29.9], [2.12, 3.87, 29.88], [0.13, 3.86, 28.25], [2.12, 1.84, 27.6]], "largest_force_eV_per_A": 0.065}, "run_times": ["structure search with the learned potential PET-MAD and D3 (43 atoms): 155 s on 16 vCPUs (AMD EPYC).", "r²SCAN+rVV10 potentials and edges of a bulk crystal in our DFT code, 2 runs (5 to 6 atoms): 7 to 9 s each on 16 vCPUs (Intel Xeon).", "HSE06 band edges of a bulk crystal in our DFT code, 2 runs (5 to 6 atoms): 14 to 19 s each on 16 vCPUs (Intel Xeon).", "r²SCAN+rVV10 relaxation of a slab in our DFT code, 5 runs (18 to 43 atoms): 14 to 58 s each on 16 vCPUs (AMD EPYC).", "r²SCAN+rVV10 single point of a slab in our DFT code, 5 runs (18 to 43 atoms): 9 to 31 s each on 16 vCPUs (AMD EPYC)."]}